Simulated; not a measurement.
{"material": "P6₃/mmc Ti₃Al(0001) on Fd-3m CoCr₂O₄(111)", "family": "metals on semiconductors and insulators", "design": {"substrate": "CoCr2O4", "film": "Ti3Al", "fit": 1}, "method": "One abrupt interface between two stoichiometric slabs in vacuum, at 0 K, with the film strained to the substrate. Indices are on the axes of each space group's standard setting. Each crystal was relaxed beforehand in r²SCAN+rVV10 in VASP. The learned potential PET-MAD ranked its faces and endings, and with D3 chose the arrangement, and but for magnetic metals and some other magnets set the film's thinning and inner displacements and each slab's far face, which DFT holds as they are. r²SCAN+rVV10 in our DFT code (PAW, 480 eV, dipole correction) relaxed up to 6 Å on each side of the interface, and the same atoms of each slab alone, for up to three pairs of endings. The values are those of the pair with the highest work of separation less the cost of its two cuts, which is the potential's less what the bare slabs gain in DFT. Band edges are those of the unstrained bulk crystals in HSE06, plus any spin–orbit shift from r²SCAN in VASP, lined up by the atoms' potentials in each slab's middle, and followed to the interface along any field there.", "check_against_measurements": {"summary": "The barriers were compared with published measurements on 249 pairs, whatever face was measured and with a pair's two barriers related by its measured gap, and were 0.45 eV off for electrons and 0.53 for holes (root mean square), with the largest misses on wide gaps. Their differences between two substrates under one metal beat predicting none, though for electrons only narrowly without the gaps of over 5 eV, but those between two metals on one substrate didn't: they were 0.44 eV off against 0.38, though 70% of those measured at 0.2 eV or more had the right sign. The works were compared with those of 62 pairs, mostly from liquid drops on ceramics or glass and then raised by 28% (the median by which the solid metals' calculated surface energies exceed their liquids' measured surface tensions), and were 0.76 J/m² too high on average, most of all on nitrides, SiC and diamond, and their differences were worse than predicting none (1.04 against 0.54 J/m²). The dipole is unchecked. Where two metals' barriers were calculated to differ by 0.65 eV or more, the measured difference was typically a third of that, so a ranking of metals is the calculation's, and may not hold in real contacts. The 25 electron barriers that were calculated at 0.6 eV or less, with 1.5 eV or more for holes, were 0.5 eV too low on average. About a fifth of the library was added after this comparison: most of its magnets, ordered alloys and semimetals, every crystal of over 24 atoms, and those with Pr, Nd or a noble gas. Eleven electron barriers with those metals, seven of them Cr's, were then 0.77 eV off, or 0.43 without Cr on BN, which was 2.2 eV too low. Three more were stopped unfinished.", "properties": {"electron barrier": {"bar": "missed, with an error in a change of substrate of 0.63 eV, against a bar of 0.40 and 1.31 for predicting no change", "least_change_taken_as_resolved": "0.65 eV"}, "hole barrier": {"bar": "missed, with an error in a change of substrate of 0.80 eV, against a bar of 0.40 and 1.71 for predicting no change", "least_change_taken_as_resolved": "0.8 eV"}}, "failed": {"a barrier's change between two metals on one substrate": "an error of 0.44 eV, against a bar of 0.40 and 0.38 for predicting no change", "work of separation": "an error in a change of 1.04 J/m², against a bar of 0.45 and 0.54 for predicting no change"}}, "known_limit": "Against measurements of liquid metals on crystals with a gap, this method's works of separation did worse than predicting no change. They are those of ideal, clean faces, and can be many times the measured ones, above all on diamond, SiC and nitrides. Our DFT code often warns that a k-mesh, which is shifted off Γ, lacks the crystal's symmetry. For 107 bulk crystals with that warning, the HSE06 gaps were within 0.1 eV of VASP's. Its effect on the slabs is untested.", "warnings": ["HSE06 can miss a magnet's gap by over 1 eV. It makes those of iron(III)'s and chromium(III)'s oxides too wide, and those of manganese(II)'s compounds too narrow.", "Nothing tests how far the two crystals would react in time, or whether this interface could be grown. Other faces, endings or oxygen contents can give very different values."], "caution": "Some of these results are doubtful; see the notes after them.", "substrate": {"formula": "CoCr2O4", "space_group": "Fd-3m", "lattice_lengths_A": [8.302, 8.302, 8.302], "face": "(111)", "cells_in_the_ending": 2, "outer_planes_before_relaxing": "O, Cr at 1.3 Å, Co₂ at 1.8 Å, O₇ at 2.5 Å", "on_the_relaxed_bare_face": "each element's outermost atom lies at a depth of 0.0 Å for O, 1.1 Å for Cr and 1.2 Å for Co", "hse06_gap_eV": 3.85, "r2scan_rvv10_gap_without_spin_orbit_coupling_eV": 1.65, "spin_orbit_coupling_included": false, "bare_ionisation_energy_eV": 6.65, "bare_electron_affinity_eV": 2.8}, "film": {"formula": "Ti3Al", "space_group": "P6_3/mmc", "lattice_lengths_A": [5.74, 5.74, 4.624], "face": "(0001)", "cells_in_the_ending": 1, "outer_planes_before_relaxing": "Ti₃Al, Ti₃Al at 2.3 Å", "on_the_relaxed_bare_face": "each element's outermost atom lies at a depth of 0.0 Å for Al and 0.1 Å for Ti", "note": "The lattice lengths are the unstrained crystal's, and the bare levels the strained film's.", "bare_work_function_eV": 4.26}, "fit": "2 cells of Ti₃Al(0001) on 2 of CoCr₂O₄(111), with [11-20] along [10-1], in 59.7 Å² and 152 atoms; the film is strained by +2.3% and +2.3% in the plane and −1.1% along its normal", "values": {"electron_barrier_eV": 1.32, "hole_barrier_eV": 2.53, "work_of_separation_J_per_m2": 3.99, "shortest_distance_across_A": 1.93, "interface_dipole_eV": 0.14}, "standard_errors": {}, "definitions": {"electron_barrier_eV": "The substrate's conduction edge less the Fermi level.", "hole_barrier_eV": "The Fermi level less the substrate's valence edge.", "work_of_separation_J_per_m2": "The energy to part the interface into two relaxed slabs, with the film still strained.", "shortest_distance_across_A": "The shortest distance between an atom of the substrate and one of the film.", "interface_dipole_eV": "How far joining raises the film's levels against the substrate's, from where a common vacuum level puts them."}, "search": ["the learned potential PET-MAD, with D3's dispersion, relaxed 32 placings of 2 pairs of endings, and has a work of separation of 3.31 J/m² for this one", "CoCr₂O₄(111) is made neutral by a partly filled outer plane, and ends, before relaxing and in 2 cells of its face, in O, Cr at 1.3 Å, Co₂ at 1.8 Å, O₇ at 2.5 Å", "Ti₃Al ends, before relaxing and in one cell of its face, in Ti₃Al, Ti₃Al at 2.3 Å", "the potential has no spin, and was given Zn in place of Co and Ga in place of Cr"], "other_endings": ["in the same DFT with CoCr₂O₄ ending in O, Co at 0.7 Å, Cr at 1.3 Å, Co at 1.8 Å, which ranks 0.62 J/m² behind: electron barrier 1.71 eV, hole barrier 2.14 eV, dipole −0.24 eV and work of separation 3.37 J/m², with a bare ionisation energy of 6.65 eV for CoCr₂O₄ and Ti–O nearest across (its joined cell's furthest atom, of Co, moved 2.00 Å; less sure, for states deep in a bare slab's gap, a rearranged joined cell, a rearranged bare slab, the start of a reaction or of mixing and an unsettled relaxation)"], "bonding": "shortest distance across 1.93 Å (Ti–O, the film's atom first); contacts within 1.17 times their covalent radii and 0.7 Å of both atoms' shortest: Ti–O 13.4 per nm² at 1.93–2.30 Å, Al–O 1.7 per nm² at 1.95 Å, Al–Co 3.4 per nm² at 2.39–2.47 Å, Ti–Co 6.7 per nm² at 2.43–2.61 Å, Ti–Cr 3.4 per nm² at 2.50–2.57 Å, Al–Cr 1.7 per nm² at 2.56 Å", "magnetism": ["bulk CoCr₂O₄ is ferrimagnetic, with 2.6 µB on Co (opposed) and 2.8 µB on Cr and 3.0 µB for each formula unit, which came lowest from 7 collinear starts in VASP's r²SCAN before it was relaxed, by 5 meV for each magnetic atom; longer and non-collinear orders weren't tried, and the real crystal's may differ", "in our DFT code's spheres, which differ from VASP's, its magnetic atoms nearest the interface have 1.6 to 1.8 µB on Co and 2.4 µB on Cr, against 2.3 µB on Co and 2.2 µB on Cr at the bare face; inside the slab they have 2.4 µB on Cr and 2.4 µB on Co", "with spins started as in the bulk, the joined cell has 58.7 µB, and its parts 48.0"], "moments_of_the_structures_atoms_bohr_magnetons": [-0.13, 2.17, -2.27, -2.3, -0.05, -0.05, -0.06, -0.05, -0.09, 0.02, 0.04, 2.38, 2.33, 2.31, 2.32, 2.32, 2.37, -0.03, -0.0, -0.02, -0.04, -0.03, -0.04, -0.05, -0.04, -2.39, -2.37, 2.38, 2.4, -2.38, -2.38, -0.03, -0.03, -0.03, -0.04, -0.03, -0.04, -0.03, -0.03, 2.42, 2.42, 2.41, 2.41, 2.41, 2.41, -0.03, -0.03, -0.03, -0.03, -0.03, -0.03, -0.03, -0.03, -2.38, -2.38, 2.41, 2.41, -2.38, -2.38, -0.03, -0.03, -0.03, -0.03, -0.03, -0.03, -0.03, -0.03, 2.41, 2.41, 2.41, 2.41, 2.41, 2.41, -0.03, -0.03, -0.03, -0.03, -0.03, -0.04, -0.03, -0.03, -2.39, -2.36, 2.38, 2.39, -2.36, -2.37, -0.02, -0.02, -0.04, -0.03, -0.03, -0.03, -0.03, -0.04, 2.41, 2.55, 2.51, 2.37, 2.37, 2.35, 0.03, 0.01, 0.0, -0.02, 0.01, -0.01, 0.03, -1.65, -1.83, 2.37, 0.0, 1.01, 0.97, 1.01, -0.01, -0.2, -0.07, -0.24, -0.01, 0.5, -0.32, 0.25, -0.01, 0.07, 0.18, -0.41, 0.0, 0.41, -0.62, 0.27, 0.0, 1.0, 0.92, 0.94, -0.01, -0.39, -0.03, -0.01, -0.01, 0.27, -0.15, 0.1, -0.02, -0.55, 0.36, 0.54, -0.01, -0.02, -0.32, -0.31, 0.01], "structure": {"cell_A": [[5.871, 0.0, 0.0], [0.0, 10.168, 0.0], [0.0, 0.0, 44.8]], "symbols": "O Cr Co Co O O O O O O O Cr Cr Cr Cr Cr Cr O O O O O O O O Co Co Cr Cr Co Co O O O O O O O O Cr Cr Cr Cr Cr Cr O O O O O O O O Co Co Cr Cr Co Co O O O O O O O O Cr Cr Cr Cr Cr Cr O O O O O O O O Co Co Cr Cr Co Co O O O O O O O O Cr Cr Cr Cr Cr Cr O O O O O O O Co Co Cr O Ti Ti Ti Al Ti Ti Ti Al Ti Ti Ti Al Ti Ti Ti Al Ti Ti Ti Al Ti Ti Ti Al Ti Ti Ti Al Ti Ti Ti Al Ti Ti Ti Al Ti Ti Ti Al", "substrate_atoms": 112, "positions_from_the_learned_potential_A": [[2.18, 3.09, 7.08], [2.87, 2.0, 8.31], [1.74, 4.46, 8.3], [5.84, 0.05, 9.13], [4.24, 1.07, 9.25], [1.62, 0.98, 9.39], [2.97, 3.37, 9.66], [1.3, 5.91, 9.41], [0.02, 8.4, 9.48], [0.11, 3.47, 9.65], [3.04, 8.53, 9.56], [1.52, 2.58, 10.71], [4.47, 2.66, 10.59], [0.23, 5.07, 10.72], [4.49, 7.84, 10.62], [1.55, 7.59, 10.29], [2.91, 0.01, 10.56], [3.0, 1.67, 11.62], [5.84, 6.78, 11.54], [4.62, 4.23, 11.78], [1.42, 4.16, 11.91], [0.02, 1.86, 11.74], [1.61, 9.26, 11.72], [4.29, 9.35, 11.78], [2.98, 6.97, 11.66], [3.03, 5.17, 12.4], [0.06, 0.01, 12.43], [0.01, 3.39, 13.04], [2.9, 8.48, 12.97], [5.87, 6.78, 13.56], [2.94, 1.68, 13.59], [1.34, 2.62, 14.26], [4.53, 2.62, 14.26], [0.0, 4.94, 14.26], [4.27, 7.7, 14.26], [1.6, 7.7, 14.26], [2.94, 10.02, 14.26], [2.94, 5.08, 14.36], [0.0, 0.0, 14.36], [4.4, 4.24, 15.41], [1.47, 4.24, 15.41], [2.94, 6.78, 15.41], [1.47, 9.32, 15.41], [4.4, 9.32, 15.41], [0.0, 1.69, 15.41], [0.0, 3.39, 16.45], [2.94, 8.47, 16.45], [1.6, 5.86, 16.55], [4.27, 5.86, 16.55], [2.94, 3.54, 16.55], [4.53, 0.77, 16.55], [1.34, 0.77, 16.55], [0.0, 8.62, 16.55], [0.0, 6.78, 17.2], [2.94, 1.69, 17.2], [2.94, 5.08, 17.8], [0.0, 0.0, 17.8], [2.94, 8.47, 18.4], [0.0, 3.39, 18.4], [4.27, 4.31, 19.05], [1.6, 4.31, 19.05], [2.94, 6.63, 19.05], [1.34, 9.4, 19.05], [4.53, 9.4, 19.05], [0.0, 1.55, 19.05], [0.0, 6.78, 19.16], [2.94, 1.69, 19.16], [1.47, 5.93, 20.2], [4.4, 5.93, 20.2], [0.0, 8.47, 20.2], [4.4, 0.85, 20.2], [1.47, 0.85, 20.2], [2.94, 3.39, 20.2], [2.94, 5.08, 21.24], [0.0, 0.0, 21.24], [4.53, 7.55, 21.35], [1.34, 7.55, 21.35], [0.0, 5.23, 21.35], [1.6, 2.47, 21.35], [4.27, 2.47, 21.35], [2.94, 0.15, 21.35], [2.94, 8.47, 22.0], [0.0, 3.38, 21.9], [5.86, 6.84, 22.57], [2.94, 1.67, 22.58], [5.83, 10.16, 23.18], [2.91, 5.07, 23.18], [1.34, 6.1, 23.84], [4.51, 6.05, 23.85], [5.82, 8.32, 23.9], [4.22, 0.86, 23.96], [1.59, 0.92, 23.86], [2.97, 3.19, 23.82], [2.97, 8.44, 24.01], [5.86, 3.29, 23.88], [4.39, 7.62, 25.08], [1.46, 7.71, 25.08], [2.85, 10.09, 25.12], [1.47, 2.52, 24.89], [4.42, 2.48, 24.98], [5.86, 5.07, 24.73], [5.85, 6.75, 26.13], [2.92, 1.78, 26.16], [4.38, 9.28, 26.24], [2.92, 6.92, 26.25], [4.58, 4.17, 25.94], [1.42, 4.23, 25.78], [0.02, 1.89, 26.28], [0.61, 9.82, 26.35], [2.96, 4.91, 26.73], [0.19, 3.83, 27.16], [4.25, 2.79, 28.65], [0.02, 1.76, 37.61], [1.39, 4.13, 37.61], [2.75, 1.76, 37.61], [4.32, 4.24, 37.72], [5.77, 5.08, 35.42], [4.32, 2.57, 35.42], [2.88, 5.08, 35.42], [1.39, 2.55, 35.36], [5.83, 1.72, 33.1], [1.39, 4.21, 33.1], [2.82, 1.72, 33.1], [4.33, 4.24, 33.1], [5.78, 5.23, 31.06], [4.28, 2.7, 30.69], [2.88, 5.24, 31.09], [1.36, 2.52, 30.78], [5.77, 1.51, 28.38], [1.46, 4.68, 29.09], [2.8, 1.64, 28.11], [4.31, 4.75, 28.93], [2.95, 6.84, 37.61], [4.32, 9.22, 37.61], [5.69, 6.84, 37.61], [1.39, 9.33, 37.72], [2.83, 10.16, 35.42], [1.39, 7.66, 35.42], [5.81, 10.16, 35.42], [4.33, 7.63, 35.36], [2.9, 6.8, 33.1], [4.33, 9.3, 33.1], [5.76, 6.8, 33.1], [1.39, 9.32, 33.1], [2.85, 0.03, 30.75], [1.4, 7.67, 30.76], [5.8, 0.02, 30.84], [4.35, 7.69, 30.65], [2.88, 7.03, 28.22], [4.35, 9.37, 28.18], [0.03, 6.9, 28.09], [1.39, 9.38, 28.66]], "relaxed_positions_A": [[2.18, 3.09, 7.08], [2.87, 2.0, 8.31], [1.74, 4.46, 8.3], [5.84, 0.05, 9.13], [4.24, 1.07, 9.25], [1.62, 0.98, 9.39], [2.97, 3.37, 9.66], [1.3, 5.91, 9.41], [0.02, 8.4, 9.48], [0.11, 3.47, 9.65], [3.04, 8.53, 9.56], [1.52, 2.58, 10.71], [4.47, 2.66, 10.59], [0.23, 5.07, 10.72], [4.49, 7.84, 10.62], [1.55, 7.59, 10.29], [2.91, 0.01, 10.56], [3.0, 1.67, 11.62], [5.84, 6.78, 11.54], [4.62, 4.23, 11.78], [1.42, 4.16, 11.91], [0.02, 1.86, 11.74], [1.61, 9.26, 11.72], [4.29, 9.35, 11.78], [2.98, 6.97, 11.66], [3.03, 5.17, 12.4], [0.06, 0.01, 12.43], [0.01, 3.39, 13.04], [2.9, 8.48, 12.97], [5.87, 6.78, 13.56], [2.94, 1.68, 13.59], [1.34, 2.62, 14.26], [4.53, 2.62, 14.26], [0.0, 4.94, 14.26], [4.27, 7.7, 14.26], [1.6, 7.7, 14.26], [2.94, 10.02, 14.26], [2.94, 5.08, 14.36], [0.0, 0.0, 14.36], [4.4, 4.24, 15.41], [1.47, 4.24, 15.41], [2.94, 6.78, 15.41], [1.47, 9.32, 15.41], [4.4, 9.32, 15.41], [0.0, 1.69, 15.41], [0.0, 3.39, 16.45], [2.94, 8.47, 16.45], [1.6, 5.86, 16.55], [4.27, 5.86, 16.55], [2.94, 3.54, 16.55], [4.53, 0.77, 16.55], [1.34, 0.77, 16.55], [0.0, 8.62, 16.55], [0.0, 6.78, 17.2], [2.94, 1.69, 17.2], [2.94, 5.08, 17.8], [0.0, 0.0, 17.8], [2.94, 8.47, 18.4], [0.0, 3.39, 18.4], [4.27, 4.31, 19.05], [1.6, 4.31, 19.05], [2.94, 6.63, 19.05], [1.34, 9.4, 19.05], [4.53, 9.4, 19.05], [0.0, 1.55, 19.05], [0.0, 6.78, 19.16], [2.94, 1.69, 19.16], [1.47, 5.93, 20.2], [4.4, 5.93, 20.2], [0.0, 8.47, 20.2], [4.4, 0.85, 20.2], [1.47, 0.85, 20.2], [2.94, 3.39, 20.2], [2.94, 5.08, 21.24], [0.0, 0.0, 21.24], [4.53, 7.55, 21.35], [1.34, 7.55, 21.35], [0.0, 5.23, 21.35], [1.6, 2.47, 21.35], [4.27, 2.47, 21.35], [2.94, 0.15, 21.35], [2.93, 8.47, 22.05], [0.0, 3.39, 21.94], [5.87, 6.81, 22.59], [2.95, 1.67, 22.59], [5.87, 10.16, 23.2], [2.92, 5.08, 23.19], [1.34, 6.05, 23.79], [4.49, 6.07, 23.81], [5.86, 8.33, 23.89], [4.27, 0.9, 23.85], [1.62, 0.88, 23.88], [2.95, 3.21, 23.81], [2.9, 8.51, 24.06], [5.88, 3.34, 23.88], [4.37, 7.64, 25.04], [1.45, 7.64, 25.07], [2.95, 10.18, 25.1], [1.48, 2.54, 24.92], [4.43, 2.53, 24.96], [5.85, 5.09, 24.83], [5.85, 6.71, 26.03], [2.96, 1.77, 26.08], [4.41, 9.31, 26.14], [2.92, 6.87, 26.14], [4.54, 4.19, 25.96], [1.37, 4.22, 25.86], [0.04, 1.83, 26.15], [0.44, 10.02, 26.42], [2.88, 4.92, 26.79], [0.14, 3.63, 27.19], [4.54, 2.82, 28.4], [0.11, 1.73, 37.51], [1.48, 4.11, 37.51], [2.84, 1.74, 37.51], [4.41, 4.22, 37.62], [5.86, 5.05, 35.32], [4.41, 2.55, 35.32], [2.97, 5.05, 35.32], [1.48, 2.52, 35.26], [5.92, 1.69, 33.01], [1.48, 4.19, 33.01], [2.91, 1.69, 33.01], [4.42, 4.22, 33.01], [5.81, 5.18, 30.93], [4.39, 2.69, 30.55], [2.95, 5.18, 30.96], [1.48, 2.49, 30.7], [5.91, 1.37, 28.4], [1.51, 4.66, 29.0], [2.83, 1.79, 28.05], [4.32, 4.72, 28.79], [3.04, 6.82, 37.51], [4.41, 9.19, 37.51], [5.78, 6.82, 37.51], [1.48, 9.3, 37.62], [2.92, 10.14, 35.32], [1.48, 7.63, 35.32], [5.9, 10.14, 35.32], [4.42, 7.61, 35.26], [2.98, 6.77, 33.01], [4.42, 9.27, 33.01], [5.85, 6.78, 33.01], [1.48, 9.3, 33.01], [2.97, 0.03, 30.57], [1.48, 7.62, 30.62], [5.9, -0.06, 30.73], [4.42, 7.64, 30.57], [2.96, 6.98, 28.07], [4.46, 9.28, 28.08], [0.07, 6.84, 27.98], [1.48, 9.3, 28.45]], "largest_force_eV_per_A": 0.068}, "notes_on_the_results": {"warnings": ["Alone, the slab of CoCr₂O₄ has states deep in its gap, as a face that isn't fully reconstructed does. Its bare levels, the dipole and the work may therefore be far from a real surface's, and so may the line-up where the crystals hardly bond.", "Alone, the slab of CoCr₂O₄ has rearranged, moving an atom of Co by 1.4 Å. Its bare levels are that slab's, and the work is measured against it."]}, "run_times": ["structure search with the learned potential PET-MAD and D3 (152 atoms): 502 s on 16 vCPUs (AMD EPYC).", "r²SCAN+rVV10 potentials and edges of a bulk crystal in our DFT code (14 atoms): 11 s on 16 vCPUs (AMD EPYC).", "HSE06 band edges of a bulk crystal in our DFT code (14 atoms): 33 s on 16 vCPUs (AMD EPYC).", "r²SCAN+rVV10 relaxation of a slab in our DFT code, 9 runs (40 to 152 atoms): 70 to 5,648 s each on 16 vCPUs (AMD EPYC, Intel Xeon).", "r²SCAN+rVV10 single point of a slab in our DFT code, 4 runs (112 to 152 atoms): 519 to 1,071 s each on 60 vCPUs (AMD EPYC, Intel Xeon).", "r²SCAN+rVV10 single point of a slab in our DFT code (40 atoms): 64 s on 16 vCPUs (AMD EPYC)."]}